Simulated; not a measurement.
{"formula": "IrOCl3", "space_group": "P4_2/mnm", "property": "orbital make-up of the electronic states", "method": {"name": "r²SCAN+rVV10, with Löwdin's projections of the states", "program": "our DFT code", "known_error": "In our tests on 61 crystals, our DFT code and VASP agreed within 0.05 eV on a centre and 1 point on a share nine times in ten, but another choice of orbitals often changes a share by 10 to 60% of itself, and typically moves a centre by 0.1 eV, or by 0.3 for an early metal's d and 0.7 for a metal's p."}, "notes": ["Our DFT code projects the states on free atoms' orbitals, made orthogonal by Löwdin's method, and our own script averages over energy, so counts and shares are approximate.", "A shell's centre is the mean energy of the middle 80% of its filled states, over all its element's atoms, and its marks are the means around their 10% and 90% points. Its count includes its share of the bonds, so a formally empty shell has one too.", "What a shell has below the lowest energy that is counted, as in the 2s bands of N, O and F, is left out, so its count can be short.", "Energies are from the Fermi level, and states are counted down to −12 eV. A shell may have gaps between its marks, so its centre is a mean and needn't be a level. Weight in a distant band can pull a mark far out, and the centre too.", "Densities of states are of both spins, and are converged to about 5%, except beside narrow peaks and in dips. Those at the Fermi level are averaged over about 0.1 eV, so beside a steep edge they take in its tail.", "The rest of the states lies in shells that aren't named, such as most elements' outer s, or in no orbital, as between the atoms. Most metals' empty p shells aren't projected on, so their neighbours' counts and shares take in part of that weight.", "These states are calculated without spin–orbit coupling, which would split Ir 5d.", "The remaining notes are on the crystal's structure and ground state.", "Without a U, r²SCAN+rVV10 can turn an insulating oxide or halide with moments into a metal.", "r²SCAN+rVV10 can give a metal moments that are too large, or that the real one lacks, and can choose the wrong order."], "caution": "The crystal's structure or ground state is in some doubt; see the notes after the results.", "structure": {"cell": {"a": 10.489, "c": 3.657}, "sites": [["Ir", "4f", 0.1205, 0.1205, 0], ["O", "4g", 0.3831, 0.6169, 0], ["Cl", "4g", 0.1096, 0.8904, 0], ["Cl", "8i", 0.1155, 0.3386, 0]], "relaxed_in": "r²SCAN+rVV10", "starting_structure": "a guess, made by putting other elements into another crystal's structure, and relaxing or resizing it with learned potentials"}, "values": {"filled_shells": {"Ir 5d": {"electrons_per_atom": 6.7, "centre_eV": -4.32, "lower_mark_eV": -7.2, "upper_mark_eV": -0.5}, "O 2p": {"electrons_per_atom": 4.7, "centre_eV": -5.36, "lower_mark_eV": -8.9, "upper_mark_eV": -1.5}, "Cl 3p": {"electrons_per_atom": 5.2, "centre_eV": -2.45, "lower_mark_eV": -5.5, "upper_mark_eV": -0.5}}, "states_at_the_fermi_level_per_eV_per_atom": 0.49, "mean_states_per_eV_per_atom_in_ranges_from_the_fermi_level": {"−1.5 to 0 eV": 0.89, "−0.3 to 0 eV": 0.9, "0 to 0.3 eV": 0.35, "0 to 1.5 eV": 0.27}, "shares_at_the_fermi_level_percent": {"Cl 3p": 50, "Ir 5d": 34, "O 2p": 15, "the rest": 1}, "states_at_the_fermi_level_per_eV_per_atom_of_its_element": {"Ir 5d": 0.84, "O 2p": 0.38, "Cl 3p": 0.41}}, "ground_state": {"method": "r²SCAN+rVV10", "program": "our DFT code", "energy_above_hull_meV_per_atom": 19, "magnetic_order": "antiferromagnetic", "kind_of_order_is_decided_in_this_method": false}, "notes_on_the_results": {"notes": ["Within 1.5 eV of the Fermi level the density of states, per eV and atom and averaged over about 0.1 eV, is highest (1.37) at −0.40 eV. It stays above half of that from −0.68 to −0.08 eV. Within 1.5 eV of the Fermi level it is lowest (0.000) at the upper end of that range.", "The remaining notes are on the crystal's structure and ground state.", "Learned potentials relaxed some other structures of this formula and put them higher, and DFT didn't calculate them, so one may still be lower.", "The magnetic order is undecided, since the lowest states are too close to rank with confidence.", "Spin–orbit coupling takes the ground state's density of states at the Fermi level from 0.49 to 0.80 per eV per atom. So large a change may come from a sharp peak, and is then unreliable.", "Spin–orbit coupling takes the ground state's largest spin moment from 0.27 to 0.04 μB."]}, "run_times": {"this_property": ["Our DFT code, r²SCAN+rVV10 single point with density of states, 2 runs (40 atoms, 441-point k-mesh for the density of states, spin-polarised): 3.1 min (80 k-points) and 4.9 min (200 k-points) on 16 vCPUs (AMD EPYC)."]}}